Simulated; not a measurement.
{"series": "Ordered monolayers: R–SH → RS* + ½ H₂; bare Nb(110); 4.34 molecules per nm²", "what_changes": "the tail", "about": "These values are gathered from the members' own records, and the series may have further members that aren't given here. A pair of members is compared in the methods that have both. The methods disagree on it if two put it in opposite orders, each by more than any stated margin, and it's otherwise too close to tell if one is within that margin. Signs are counted likewise. A percentage is null where the mean size is within the margin. Agreement between methods doesn't show that they're right.", "quantities": [{"quantity": "the energy of the equation, per molecule, in eV", "methods_and_checks": ["Plane-wave PAW DFT in VASP 6.6.1, at 0 K with no vibrations. rev-vdW-DF2 relaxed the structures, and r²SCAN+rVV10, optB88-vdW and BEEF-vdW are single points on those. These calculations missed our marks against measured monolayers, as their changes of work function are off by 69 to 87%, mostly too negative, and their energies are unchecked. A second, harder search of 55 random layers found a packing over 0.1 eV lower for 3 of them, by up to 0.3 eV (16%). It moved their changes of work function, which depend strongly on the packing, by about 0.14 eV (12%) on average, and by up to 1.6 eV."], "members": [{"member": "R = butyl", "rev-vdW-DF2": -3.01, "r²SCAN+rVV10": -3.25, "optB88-vdW": -3.07, "BEEF-vdW": -2.68}, {"member": "R = phenyl", "rev-vdW-DF2": -3.06, "r²SCAN+rVV10": -3.33, "optB88-vdW": -3.12, "BEEF-vdW": -2.69}, {"member": "R = octyl", "rev-vdW-DF2": -3.35, "r²SCAN+rVV10": -3.59, "optB88-vdW": -3.54, "BEEF-vdW": -2.97}, {"member": "R = dodecyl", "rev-vdW-DF2": -3.69, "r²SCAN+rVV10": -3.93, "optB88-vdW": -4.01, "BEEF-vdW": -3.26}, {"member": "R = octadecyl", "rev-vdW-DF2": -4.19, "r²SCAN+rVV10": -4.42, "optB88-vdW": -4.72, "BEEF-vdW": -3.73}], "agreement": {"margin": 0.1, "all methods": {"on_each_member's_sign": {"agree": 5, "disagree": 0}, "on_each_pair's_order": {"agree": 9, "disagree": 0, "too_close_to_tell": 1}}, "r²SCAN+rVV10 against rev-vdW-DF2": {"on_each_member's_sign": {"agree": 5, "disagree": 0}, "on_each_pair's_order": {"agree": 9, "disagree": 0, "too_close_to_tell": 1}, "mean_difference": -0.244, "mean_absolute_difference_as_percent_of_the_mean_size": 7.1, "mean_absolute_difference_in_changes_between_members_as_percent_of_their_mean_size": 2.7}, "optB88-vdW against rev-vdW-DF2": {"on_each_member's_sign": {"agree": 5, "disagree": 0}, "on_each_pair's_order": {"agree": 9, "disagree": 0, "too_close_to_tell": 1}, "mean_difference": -0.232, "mean_absolute_difference_as_percent_of_the_mean_size": 6.7, "mean_absolute_difference_in_changes_between_members_as_percent_of_their_mean_size": 40.1}, "BEEF-vdW against rev-vdW-DF2": {"on_each_member's_sign": {"agree": 5, "disagree": 0}, "on_each_pair's_order": {"agree": 9, "disagree": 0, "too_close_to_tell": 1}, "mean_difference": 0.394, "mean_absolute_difference_as_percent_of_the_mean_size": 11.4, "mean_absolute_difference_in_changes_between_members_as_percent_of_their_mean_size": 10.7}}}, {"quantity": "the change of work function, in eV", "methods_and_checks": ["Plane-wave PAW DFT in VASP 6.6.1, at 0 K with no vibrations. rev-vdW-DF2 relaxed the structures, and r²SCAN+rVV10, optB88-vdW and BEEF-vdW are single points on those. These calculations missed our marks against measured monolayers, as their changes of work function are off by 69 to 87%, mostly too negative, and their energies are unchecked. A second, harder search of 55 random layers found a packing over 0.1 eV lower for 3 of them, by up to 0.3 eV (16%). It moved their changes of work function, which depend strongly on the packing, by about 0.14 eV (12%) on average, and by up to 1.6 eV."], "members": [{"member": "R = butyl", "rev-vdW-DF2": -2.13, "r²SCAN+rVV10": -2.28, "optB88-vdW": -2.09, "BEEF-vdW": -2.01}, {"member": "R = phenyl", "rev-vdW-DF2": -1.85, "r²SCAN+rVV10": -1.99, "optB88-vdW": -1.8, "BEEF-vdW": -1.72}, {"member": "R = octyl", "rev-vdW-DF2": -2.13, "r²SCAN+rVV10": -2.27, "optB88-vdW": -2.1, "BEEF-vdW": -2.02}, {"member": "R = dodecyl", "rev-vdW-DF2": -2.13, "r²SCAN+rVV10": -2.28, "optB88-vdW": -2.1, "BEEF-vdW": -2.01}, {"member": "R = octadecyl", "rev-vdW-DF2": -2.13, "r²SCAN+rVV10": -2.28, "optB88-vdW": -2.1, "BEEF-vdW": -2.01}], "agreement": {"margin": 0.3, "all methods": {"on_each_member's_sign": {"agree": 5, "disagree": 0}, "on_each_pair's_order": {"agree": 0, "disagree": 0, "too_close_to_tell": 10}}, "r²SCAN+rVV10 against rev-vdW-DF2": {"on_each_member's_sign": {"agree": 5, "disagree": 0}, "on_each_pair's_order": {"agree": 0, "disagree": 0, "too_close_to_tell": 10}, "mean_difference": -0.146, "mean_absolute_difference_as_percent_of_the_mean_size": 7.0, "mean_absolute_difference_in_changes_between_members_as_percent_of_their_mean_size": null}, "optB88-vdW against rev-vdW-DF2": {"on_each_member's_sign": {"agree": 5, "disagree": 0}, "on_each_pair's_order": {"agree": 0, "disagree": 0, "too_close_to_tell": 10}, "mean_difference": 0.036, "mean_absolute_difference_as_percent_of_the_mean_size": 1.7, "mean_absolute_difference_in_changes_between_members_as_percent_of_their_mean_size": null}, "BEEF-vdW against rev-vdW-DF2": {"on_each_member's_sign": {"agree": 5, "disagree": 0}, "on_each_pair's_order": {"agree": 0, "disagree": 0, "too_close_to_tell": 10}, "mean_difference": 0.12, "mean_absolute_difference_as_percent_of_the_mean_size": 5.8, "mean_absolute_difference_in_changes_between_members_as_percent_of_their_mean_size": null}}}]}